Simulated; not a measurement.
{"formula": "Ba8PtSi2O14", "space_group": "C2/m", "property": "orbital make-up of the electronic states", "method": {"name": "r²SCAN, with Löwdin's projections of the states", "program": "our DFT code", "known_error": "In our tests on 61 crystals, our DFT code and VASP agreed within 0.05 eV on a centre and 1 point on a share nine times in ten, but another choice of orbitals often changes a share by 10 to 60% of itself, and typically moves a centre by 0.1 eV, or by 0.3 for an early metal's d and 0.7 for a metal's p."}, "notes": ["Our DFT code projects the states on free atoms' orbitals, made orthogonal by Löwdin's method, and our own script averages over energy, so counts and shares are approximate.", "A shell's centre is the mean energy of the middle 80% of its filled states, over all its element's atoms, and its marks are the means around their 10% and 90% points. Its count includes its share of the bonds, so a formally empty shell has one too.", "What a shell has below the lowest energy that is counted, as in the 2s bands of N, O and F, is left out, so its count can be short.", "Energies are from the valence-band top, and states are counted down to −12 eV, or −17 for Ba 5p. A shell may have gaps between its marks, so its centre is a mean and needn't be a level. Weight in a distant band can pull a mark far out, and the centre too.", "The shares of the highest filled and the lowest empty state are means over any states that are degenerate with them. Those within 0.3 eV can differ, since a flatter band nearby can outweigh that state.", "The rest of the states lies in shells that aren't named, such as most elements' outer s, or in no orbital, as between the atoms. Most metals' empty p shells aren't projected on, so their neighbours' counts and shares take in part of that weight.", "The empty d shell of Ba is projected on for the shares, and not for the counts.", "The d shell of Ba is wide enough to take in part of the neighbours' states, so its weight in the filled states can be too high.", "These states are calculated without spin–orbit coupling, which would split Ba 5p and Pt 5d.", "The remaining notes are on the crystal's structure and ground state.", "In our tests on compounds of Rh, Ir, Pd, Pt or Au with oxygen or a halogen, the gap in r²SCAN was typically 30 to 50% narrower than HSE06's, which may itself be too wide."], "values": {"filled_shells": {"Ba 5p": {"electrons_per_atom": 5.9, "centre_eV": -11.61, "lower_mark_eV": -12.2, "upper_mark_eV": -10.3}, "Pt 5d": {"electrons_per_atom": 7.7, "centre_eV": -3.32, "lower_mark_eV": -5.0, "upper_mark_eV": -0.1}, "Si 3p": {"electrons_per_atom": 0.9, "centre_eV": -4.56, "lower_mark_eV": -5.9, "upper_mark_eV": -3.6}, "O 2p": {"electrons_per_atom": 5.2, "centre_eV": -2.72, "lower_mark_eV": -5.1, "upper_mark_eV": -1.1}}, "shares_within_0.3_eV_of_the_valence_band_top_percent": {"O 2p": 51, "Pt 5d": 39, "Ba 5d": 6, "the rest": 4}, "shares_within_0.3_eV_of_the_conduction_band_bottom_percent": {"Pt 5d": 41, "O 2p": 36, "Ba 5d": 12, "the rest": 11}, "shares_of_the_highest_filled_state_percent": {"O 2p": 56, "Pt 5d": 36, "Ba 5d": 2, "the rest": 5}, "shares_of_the_lowest_empty_state_percent": {"Pt 5d": 40, "O 2p": 34, "Ba 5d": 16, "the rest": 11}}, "structure": {"cell": {"a": 20.067, "b": 5.995, "c": 7.517, "beta": 111.21}, "sites": [["Ba", "4i", 0.0942, 0, 0.4643], ["Ba", "4i", 0.1685, 0, 0.991], ["Ba", "4i", 0.3166, 0, 0.7008], ["Ba", "4i", 0.4775, 0, 0.1988], ["Pt", "2a", 0, 0, 0], ["Si", "4i", 0.3301, 0, 0.2913], ["O", "4i", 0.036, 0, 0.7694], ["O", "4i", 0.3296, 0, 0.0738], ["O", "4i", 0.4108, 0, 0.4535], ["O", "8j", 0.0782, 0.2284, 0.1362], ["O", "8j", 0.2114, 0.2764, 0.6779]], "relaxed_in": "r²SCAN", "starting_structure": "a guess, made by putting other elements into another crystal's structure, and relaxing or resizing it with learned potentials"}, "ground_state": {"method": "r²SCAN", "program": "our DFT code", "energy_above_hull_meV_per_atom": 0, "magnetic_order": "none"}, "notes_on_the_results": {"notes": ["The highest energy at which Ba 5p holds most of the states is −10.79 eV, and the next band begins 4.30 eV above that.", "The remaining notes are on the crystal's structure and ground state.", "The crystal's relaxation began in space group C2 with 25 atoms in the primitive cell, and ended within 0.03 Å of the higher symmetry of space group C2/m."]}, "run_times": {"this_property": ["Our DFT code, r²SCAN single point with density of states, 2 runs (25 atoms, 100 k-points, 800-point k-mesh for the density of states): 3.2 to 3.4 min each on 16 vCPUs (AMD EPYC).", "Of these, the runs added for the analysis of the shells (methods run: r²SCAN) used 51 vCPU-minutes.", "Of these, the runs added for the analysis of the band edges (methods run: r²SCAN) used 54 vCPU-minutes.", "A calculation may also rest on runs that weren't added for it."]}}